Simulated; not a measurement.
{"material": "Pnma CaZrO₃(001) on I-42d CuInSe₂(110)", "family": "junctions of semiconductors and insulators", "design": {"substrate": "CuInSe2", "film": "CaZrO3", "fit": 1}, "method": "One abrupt interface between two stoichiometric slabs in vacuum, at 0 K, with the film strained to the substrate. Indices are on the axes of each space group's standard setting. Each crystal was relaxed beforehand in r²SCAN+rVV10 in VASP. The learned potential PET-MAD ranked its faces and endings, and with D3 chose the arrangement, and but for magnetic metals and some other magnets set the film's thinning and inner displacements and each slab's far face, which DFT holds as they are. r²SCAN+rVV10 in our DFT code (PAW, 480 eV, dipole correction) relaxed up to 6 Å on each side of the interface, and the same atoms of each slab alone, for up to three pairs of endings. The values are those of the pair with the highest work of separation less the cost of its two cuts, which is the potential's less what the bare slabs gain in DFT. Band edges are those of the unstrained bulk crystals in HSE06, plus any spin–orbit shift from r²SCAN in VASP, lined up by the atoms' potentials in each slab's middle, and followed to the interface along any field there.", "check_against_measurements": {"summary": "The valence offsets were compared with published measurements on 103 pairs, whatever face was measured, and the conduction offsets on 40, many of them derived from measured gaps. They were 0.91 and 0.93 eV off (root mean square). Half of the valence offsets were within 0.38 eV, but 19 missed by over 1 eV, and the worst by 3.9 eV. Sorted afterwards, those with a face that is said to be made neutral by a partly filled plane, or with a warning of a field, did no better than predicting no change, and those with a gap of over 6 eV were about 1.2 eV off. The work and the dipole are unchecked. About a fifth of the library was added after this comparison: most of its magnets, ordered alloys and semimetals, every crystal of over 24 atoms, and those with Pr, Nd or a noble gas.", "properties": {"valence offset": {"bar": "missed, with a mean error in a change of 0.92 eV, against a bar of 0.35 and 1.76 for predicting no change", "least_change_taken_as_resolved": "0.95 eV"}, "conduction offset": {"bar": "missed, with a mean error in a change of 0.70 eV, against a bar of 0.35 and 1.42 for predicting no change", "least_change_taken_as_resolved": "0.95 eV"}}}, "known_limit": "Our DFT code often warns that a k-mesh, which is shifted off Γ, lacks the crystal's symmetry. For 107 bulk crystals with that warning, the HSE06 gaps were within 0.1 eV of VASP's. Its effect on the slabs is untested.", "warnings": ["Nothing tests how far the two crystals would react in time, or whether this interface could be grown. Other faces, endings or oxygen contents can give very different values."], "caution": "Some of these results are doubtful; see the notes after them.", "substrate": {"formula": "CuInSe2", "space_group": "I-42d", "lattice_lengths_A": [5.786, 5.786, 11.613], "face": "(110)", "cells_in_the_ending": 1, "outer_planes_before_relaxing": "CuInSe₂, CuInSe₂ at 2.2 Å", "on_the_relaxed_bare_face": "each element's outermost atom lies at a depth of 0.0 Å for Se, 0.8 Å for In and 0.9 Å for Cu", "hse06_gap_eV": 0.74, "r2scan_rvv10_gap_without_spin_orbit_coupling_eV": 0.03, "spin_orbit_coupling_included": true, "bare_ionisation_energy_eV": 5.54, "bare_electron_affinity_eV": 4.8}, "film": {"formula": "CaZrO3", "space_group": "Pnma", "lattice_lengths_A": [5.766, 7.999, 5.572], "face": "(001)", "cells_in_the_ending": 1, "outer_planes_before_relaxing": "O₂, O at 0.5 Å, Ca₂Zr₂ at 1.1 Å, O at 1.7 Å", "on_the_relaxed_bare_face": "each element's outermost atom lies at a depth of 0.0 Å for O, 0.5 Å for Ca and 0.8 Å for Zr", "note": "The lattice lengths are the unstrained crystal's, and the bare levels the strained film's.", "hse06_gap_eV": 5.63, "r2scan_rvv10_gap_without_spin_orbit_coupling_eV": 4.57, "spin_orbit_coupling_included": true, "bare_ionisation_energy_eV": 7.02, "bare_electron_affinity_eV": 1.38}, "fit": "2 cells of CaZrO₃(001) on 2 of CuInSe₂(110), with [010] along [1-10], in 95.0 Å² and 228 atoms; the film is strained by +2.3% and +0.7% in the plane and −1.0% along its normal", "values": {"valence_offset_eV": -2.57, "conduction_offset_eV": 2.32, "work_of_separation_J_per_m2": 1.06, "shortest_distance_across_A": 1.95, "interface_dipole_eV": -1.1, "alignment": "straddling (type I), with the lower conduction edge in CuInSe₂ and the higher valence edge in CuInSe₂"}, "standard_errors": {}, "definitions": {"valence_offset_eV": "The film's valence edge less the substrate's.", "conduction_offset_eV": "The film's conduction edge less the substrate's.", "work_of_separation_J_per_m2": "The energy to part the interface into two relaxed slabs, with the film still strained.", "shortest_distance_across_A": "The shortest distance between an atom of the substrate and one of the film.", "interface_dipole_eV": "How far joining raises the film's levels against the substrate's, from where a common vacuum level puts them."}, "search": ["the learned potential PET-MAD, with D3's dispersion, relaxed 32 placings, and has a work of separation of 1.08 J/m² for this one", "CuInSe₂ ends, before relaxing and in one cell of its face, in CuInSe₂, CuInSe₂ at 2.2 Å", "CaZrO₃ ends, before relaxing and in one cell of its face, in O₂, O at 0.5 Å, Ca₂Zr₂ at 1.1 Å, O at 1.7 Å"], "other_endings": [], "bonding": "shortest distance across 1.95 Å (O–Cu, the film's atom first); contacts within 1.17 times their covalent radii and 0.7 Å of both atoms' shortest: O–Cu 2.1 per nm² at 1.95–2.14 Å, O–In 3.2 per nm² at 2.13–2.18 Å, Zr–Se 4.2 per nm² at 2.88–3.00 Å, Ca–Se 7.4 per nm² at 3.18–3.46 Å", "structure": {"cell_A": [[4.713, 6.689, 0.0], [-9.493, 6.689, 0.0], [0.0, 0.0, 53.76]], "symbols": "Se Cu In Se Se Cu In Se Se Cu In Se Se Cu In Se Se Cu In Se Se Cu In Se Se Cu In Se Se Cu In Se Se Cu In Se Se Cu In Se Se Cu In Se Se Cu In Se Se Cu In Se Se Cu In Se Se Cu In Se Se Cu In Se Se Cu In Se Se Cu In Se Se Cu In Se Se Cu In Se Se Cu In Se Se Cu In Se O O O Ca Zr Zr Ca O O O O O O Ca Zr Zr Ca O O O O O O Ca Zr Zr Ca O O O O O O Ca Zr Zr Ca O O O O O O Ca Zr Zr Ca O O O O O O Ca Zr Zr Ca O O O O O O Ca Zr Zr Ca O O O O O O Ca Zr Zr Ca O O O O O O Ca Zr Zr Ca O O O O O O Ca Zr Zr Ca O O O O O O Ca Zr Zr Ca O O O O O O Ca Zr Zr Ca O O O O O O Ca Zr Zr Ca O O O O O O Ca Zr Zr Ca O O O", "substrate_atoms": 88, "positions_from_the_learned_potential_A": [[-4.78, 10.77, 6.84], [-6.83, 9.76, 7.56], [-1.91, 6.52, 7.55], [-6.94, 7.62, 6.68], [1.19, 4.34, 8.89], [-6.18, 6.82, 8.79], [-3.58, 9.95, 8.99], [-3.76, 7.38, 9.12], [-7.21, 7.45, 10.89], [4.7, 6.68, 11.0], [2.36, 3.38, 11.01], [-4.69, 10.96, 11.15], [-3.51, 7.63, 12.94], [-1.2, 3.34, 13.06], [-5.94, 6.69, 13.06], [1.1, 4.08, 13.18], [-4.84, 10.77, 14.98], [2.36, 3.34, 15.11], [0.0, 0.0, 15.11], [-7.06, 7.63, 15.23], [1.24, 4.28, 17.03], [-5.94, 6.69, 17.15], [-3.59, 10.03, 17.15], [-3.65, 7.42, 17.28], [-7.2, 7.42, 19.07], [0.0, 0.0, 19.2], [2.36, 3.34, 19.2], [-4.7, 10.97, 19.32], [-3.51, 7.63, 21.12], [-1.2, 3.34, 21.24], [-5.94, 6.69, 21.24], [1.1, 4.08, 21.37], [-4.87, 10.8, 23.12], [-7.12, 9.98, 23.25], [-0.03, 0.03, 23.33], [-7.07, 7.6, 23.41], [1.2, 4.33, 25.08], [-5.98, 6.74, 25.38], [-3.61, 9.97, 25.23], [-3.67, 7.4, 25.38], [-7.05, 7.6, 27.33], [-9.17, 6.5, 27.37], [1.84, 3.51, 27.42], [-4.79, 10.82, 27.33], [-2.39, 4.08, 6.84], [0.28, 9.76, 7.56], [-9.01, 6.52, 7.55], [0.16, 7.62, 6.68], [-5.91, 4.34, 8.89], [0.92, 6.82, 8.79], [-1.19, 3.27, 8.99], [3.34, 7.38, 9.12], [-0.11, 7.45, 10.89], [-2.4, 6.68, 11.0], [-4.74, 3.38, 11.01], [-2.3, 4.27, 11.15], [-1.12, 0.94, 12.94], [-3.59, 10.03, 13.06], [1.16, 6.69, 13.06], [-1.29, 10.77, 13.18], [-2.45, 4.08, 14.98], [-0.03, 10.03, 15.11], [-2.39, 6.69, 15.11], [0.05, 7.63, 15.23], [-5.86, 4.28, 17.03], [1.16, 6.69, 17.15], [-1.2, 3.34, 17.15], [3.46, 7.42, 17.28], [-0.1, 7.42, 19.07], [-2.39, 6.69, 19.2], [-0.03, 10.03, 19.2], [-2.31, 4.28, 19.32], [-1.12, 0.94, 21.12], [-3.59, 10.03, 21.24], [1.16, 6.69, 21.24], [-1.29, 10.77, 21.37], [-2.5, 4.05, 23.13], [-0.1, 10.07, 23.34], [-2.36, 6.66, 23.26], [0.05, 7.66, 23.4], [-5.95, 4.35, 25.23], [1.27, 6.72, 25.23], [-1.17, 3.32, 25.24], [3.54, 7.42, 25.6], [0.18, 7.33, 27.31], [-2.25, 7.11, 27.25], [0.06, 9.88, 27.12], [-2.37, 4.5, 27.26], [-1.85, 3.51, 47.08], [0.6, 6.99, 47.08], [-2.43, 6.52, 46.81], [2.63, 7.96, 46.36], [-0.91, 7.87, 46.25], [-3.19, 4.63, 46.25], [0.33, 4.58, 46.56], [4.62, 6.56, 46.2], [0.1, 2.68, 45.19], [2.04, 5.42, 45.19], [-2.42, 4.43, 44.45], [-0.46, 7.2, 44.45], [2.23, 8.24, 44.13], [2.2, 3.26, 43.59], [1.31, 6.39, 43.55], [-1.05, 3.05, 43.55], [0.35, 9.57, 43.41], [0.29, 4.6, 42.97], [0.03, 1.68, 42.42], [2.96, 5.83, 42.42], [-2.3, 3.36, 41.85], [0.59, 7.46, 41.85], [-2.08, 6.27, 41.34], [2.7, 7.92, 40.85], [-1.1, 8.09, 40.77], [-3.46, 4.74, 40.77], [-0.15, 4.91, 40.68], [-4.87, 13.24, 40.2], [0.13, 2.78, 39.69], [1.96, 5.36, 39.69], [-2.24, 4.45, 39.09], [-0.42, 7.04, 39.09], [2.25, 8.23, 38.58], [2.22, 3.24, 38.09], [1.27, 6.41, 38.01], [-1.08, 3.07, 38.01], [0.32, 9.59, 37.93], [0.29, 4.6, 37.44], [0.07, 1.69, 36.93], [2.96, 5.79, 36.93], [-2.3, 3.36, 36.33], [0.59, 7.46, 36.33], [-2.08, 6.27, 35.82], [2.7, 7.92, 35.33], [-1.1, 8.09, 35.25], [-3.46, 4.74, 35.25], [-0.15, 4.91, 35.17], [-4.87, 13.24, 34.68], [0.13, 2.78, 34.17], [1.96, 5.36, 34.17], [-2.21, 4.44, 33.59], [-0.38, 7.06, 33.56], [2.27, 8.21, 33.05], [2.21, 3.23, 32.59], [1.28, 6.41, 32.48], [-1.1, 3.07, 32.47], [0.33, 9.52, 32.48], [0.28, 4.61, 31.94], [0.31, 1.78, 31.61], [3.01, 5.55, 31.62], [-2.23, 3.28, 30.72], [0.67, 7.35, 30.71], [-2.01, 6.2, 30.34], [2.47, 8.04, 29.38], [-1.21, 8.1, 29.83], [-3.56, 4.87, 29.9], [-0.12, 4.9, 29.71], [4.4, 6.73, 29.45], [0.25, 2.87, 28.75], [1.98, 5.16, 28.76], [-6.6, 6.85, 47.08], [-4.14, 10.34, 47.08], [-7.18, 9.87, 46.81], [-2.11, 11.3, 46.36], [-5.66, 11.22, 46.25], [-7.94, 7.98, 46.25], [-4.42, 7.92, 46.56], [-0.13, 9.9, 46.2], [-4.64, 6.03, 45.19], [-2.71, 8.77, 45.19], [-7.16, 7.78, 44.45], [-5.21, 10.55, 44.45], [-2.52, 11.59, 44.13], [-2.55, 6.6, 43.59], [-3.44, 9.74, 43.55], [-5.8, 6.39, 43.55], [-4.4, 12.91, 43.41], [-4.46, 7.95, 42.97], [-4.72, 5.02, 42.42], [-1.79, 9.18, 42.42], [-7.04, 6.71, 41.85], [-4.16, 10.8, 41.85], [-6.83, 9.62, 41.34], [-2.05, 11.26, 40.85], [-5.85, 11.43, 40.77], [-8.2, 8.09, 40.77], [-4.9, 8.26, 40.68], [-0.12, 9.9, 40.2], [-4.62, 6.12, 39.69], [-2.79, 8.71, 39.69], [-6.99, 7.79, 39.09], [-5.16, 10.38, 39.09], [-2.49, 11.57, 38.58], [-2.53, 6.58, 38.09], [-3.47, 9.76, 38.01], [-5.83, 6.41, 38.01], [-4.42, 12.93, 37.93], [-4.46, 7.94, 37.44], [-4.67, 5.03, 36.93], [-1.78, 9.13, 36.93], [-7.04, 6.71, 36.33], [-4.16, 10.8, 36.33], [-6.83, 9.62, 35.82], [-2.05, 11.26, 35.33], [-5.85, 11.43, 35.25], [-8.2, 8.09, 35.25], [-4.9, 8.26, 35.17], [-0.12, 9.9, 34.68], [-4.62, 6.12, 34.17], [-2.79, 8.71, 34.17], [-6.96, 7.76, 33.59], [-5.14, 10.35, 33.57], [-2.48, 11.54, 33.06], [-2.54, 6.61, 32.64], [-3.48, 9.76, 32.46], [-5.82, 6.42, 32.46], [-4.36, 12.94, 32.45], [-4.45, 7.92, 31.88], [-4.47, 4.99, 31.66], [-1.74, 8.93, 31.55], [-7.09, 6.65, 30.82], [-4.05, 10.78, 30.72], [-6.7, 9.55, 30.28], [-6.9, 4.86, 29.38], [-5.88, 11.48, 29.9], [-8.29, 8.15, 29.85], [-4.82, 8.18, 29.52], [-0.25, 9.96, 29.25], [-4.86, 5.99, 29.03], [-2.74, 8.48, 28.69]], "relaxed_positions_A": [[-4.78, 10.77, 6.84], [-6.83, 9.76, 7.56], [-1.91, 6.52, 7.55], [-6.94, 7.62, 6.68], [1.19, 4.34, 8.89], [-6.18, 6.82, 8.79], [-3.58, 9.95, 8.99], [-3.76, 7.38, 9.12], [-7.21, 7.45, 10.89], [4.7, 6.68, 11.0], [2.36, 3.38, 11.01], [-4.69, 10.96, 11.15], [-3.51, 7.63, 12.94], [-1.2, 3.34, 13.06], [-5.94, 6.69, 13.06], [1.1, 4.08, 13.18], [-4.84, 10.77, 14.98], [2.36, 3.34, 15.11], [0.0, 0.0, 15.11], [-7.06, 7.63, 15.23], [1.24, 4.28, 17.03], [-5.94, 6.69, 17.15], [-3.59, 10.03, 17.15], [-3.65, 7.42, 17.28], [-7.2, 7.42, 19.07], [0.0, 0.0, 19.2], [2.36, 3.34, 19.2], [-4.7, 10.97, 19.32], [-3.51, 7.63, 21.12], [-1.2, 3.34, 21.24], [-5.94, 6.69, 21.24], [1.1, 4.08, 21.37], [-4.87, 10.77, 23.12], [-7.13, 9.97, 23.26], [-0.02, -0.01, 23.32], [-7.07, 7.59, 23.42], [1.19, 4.3, 25.08], [-6.0, 6.74, 25.39], [-3.62, 9.94, 25.24], [-3.67, 7.36, 25.39], [-7.07, 7.57, 27.34], [-9.2, 6.47, 27.43], [1.87, 3.5, 27.43], [-4.84, 10.8, 27.33], [-2.39, 4.08, 6.84], [0.28, 9.76, 7.56], [-9.01, 6.52, 7.55], [0.16, 7.62, 6.68], [-5.91, 4.34, 8.89], [0.92, 6.82, 8.79], [-1.19, 3.27, 8.99], [3.34, 7.38, 9.12], [-0.11, 7.45, 10.89], [-2.4, 6.68, 11.0], [-4.74, 3.38, 11.01], [-2.3, 4.27, 11.15], [-1.12, 0.94, 12.94], [-3.59, 10.03, 13.06], [1.16, 6.69, 13.06], [-1.29, 10.77, 13.18], [-2.45, 4.08, 14.98], [-0.03, 10.03, 15.11], [-2.39, 6.69, 15.11], [0.05, 7.63, 15.23], [-5.86, 4.28, 17.03], [1.16, 6.69, 17.15], [-1.2, 3.34, 17.15], [3.46, 7.42, 17.28], [-0.1, 7.42, 19.07], [-2.39, 6.69, 19.2], [-0.03, 10.03, 19.2], [-2.31, 4.28, 19.32], [-1.12, 0.94, 21.12], [-3.59, 10.03, 21.24], [1.16, 6.69, 21.24], [-1.29, 10.77, 21.37], [-2.5, 4.03, 23.13], [-0.1, 10.07, 23.34], [-2.35, 6.64, 23.25], [0.05, 7.66, 23.4], [-5.95, 4.34, 25.25], [1.24, 6.69, 25.23], [-1.16, 3.24, 25.23], [3.53, 7.35, 25.58], [0.07, 7.24, 27.3], [-2.29, 7.73, 27.2], [0.07, 9.8, 27.11], [-2.35, 4.27, 27.3], [-1.86, 3.52, 47.1], [0.6, 7.01, 47.09], [-2.43, 6.53, 46.83], [2.63, 7.97, 46.38], [-0.91, 7.89, 46.26], [-3.2, 4.65, 46.26], [0.33, 4.59, 46.57], [4.61, 6.57, 46.22], [0.1, 2.69, 45.21], [2.04, 5.44, 45.2], [-2.42, 4.45, 44.46], [-0.46, 7.22, 44.47], [2.22, 8.26, 44.14], [2.2, 3.27, 43.6], [1.3, 6.41, 43.57], [-1.05, 3.06, 43.57], [0.34, 9.58, 43.42], [0.29, 4.62, 42.99], [0.03, 1.69, 42.43], [2.96, 5.84, 42.43], [-2.3, 3.38, 41.86], [0.59, 7.47, 41.86], [-2.08, 6.29, 41.35], [2.7, 7.93, 40.87], [-1.1, 8.1, 40.78], [-3.46, 4.76, 40.78], [-0.15, 4.93, 40.7], [-4.87, 13.26, 40.21], [0.13, 2.79, 39.7], [1.95, 5.38, 39.7], [-2.24, 4.46, 39.11], [-0.42, 7.05, 39.1], [2.25, 8.24, 38.59], [2.22, 3.25, 38.11], [1.27, 6.43, 38.03], [-1.09, 3.08, 38.03], [0.32, 9.6, 37.94], [0.29, 4.61, 37.46], [0.07, 1.7, 36.95], [2.96, 5.8, 36.95], [-2.3, 3.38, 36.35], [0.59, 7.47, 36.34], [-2.08, 6.29, 35.84], [2.7, 7.93, 35.35], [-1.1, 8.1, 35.27], [-3.46, 4.76, 35.27], [-0.15, 4.93, 35.18], [-4.87, 13.26, 34.7], [0.13, 2.79, 34.19], [1.95, 5.38, 34.18], [-2.22, 4.44, 33.6], [-0.39, 7.06, 33.58], [2.28, 8.22, 33.07], [2.2, 3.25, 32.61], [1.28, 6.43, 32.49], [-1.1, 3.08, 32.48], [0.36, 9.55, 32.5], [0.28, 4.63, 31.95], [0.32, 1.78, 31.64], [3.01, 5.56, 31.65], [-2.22, 3.3, 30.74], [0.68, 7.38, 30.72], [-2.02, 6.23, 30.3], [2.46, 8.12, 29.34], [-1.2, 8.12, 29.88], [-3.56, 4.88, 29.9], [-0.11, 4.91, 29.71], [4.37, 6.76, 29.46], [0.28, 2.87, 28.78], [1.98, 5.16, 28.77], [-6.6, 6.87, 47.1], [-4.15, 10.35, 47.09], [-7.18, 9.88, 46.83], [-2.12, 11.32, 46.38], [-5.66, 11.23, 46.26], [-7.94, 7.99, 46.26], [-4.42, 7.94, 46.57], [-0.13, 9.92, 46.22], [-4.65, 6.04, 45.21], [-2.71, 8.78, 45.2], [-7.16, 7.79, 44.46], [-5.21, 10.56, 44.47], [-2.52, 11.6, 44.14], [-2.55, 6.62, 43.6], [-3.44, 9.75, 43.57], [-5.8, 6.4, 43.57], [-4.4, 12.93, 43.42], [-4.46, 7.96, 42.99], [-4.72, 5.04, 42.43], [-1.79, 9.19, 42.43], [-7.05, 6.72, 41.86], [-4.16, 10.82, 41.86], [-6.83, 9.63, 41.35], [-2.05, 11.27, 40.87], [-5.85, 11.44, 40.78], [-8.21, 8.1, 40.78], [-4.9, 8.27, 40.7], [-0.12, 9.91, 40.21], [-4.62, 6.13, 39.7], [-2.79, 8.72, 39.7], [-6.99, 7.81, 39.11], [-5.17, 10.4, 39.1], [-2.5, 11.58, 38.59], [-2.53, 6.6, 38.11], [-3.48, 9.77, 38.03], [-5.83, 6.43, 38.03], [-4.43, 12.95, 37.94], [-4.46, 7.96, 37.46], [-4.67, 5.05, 36.95], [-1.79, 9.15, 36.95], [-7.05, 6.72, 36.35], [-4.16, 10.82, 36.34], [-6.83, 9.63, 35.84], [-2.05, 11.27, 35.35], [-5.85, 11.44, 35.27], [-8.21, 8.1, 35.27], [-4.9, 8.27, 35.18], [-0.12, 9.91, 34.7], [-4.62, 6.13, 34.19], [-2.79, 8.72, 34.18], [-6.97, 7.77, 33.6], [-5.14, 10.37, 33.59], [-2.47, 11.55, 33.07], [-2.55, 6.62, 32.66], [-3.48, 9.78, 32.47], [-5.83, 6.42, 32.47], [-4.35, 12.94, 32.47], [-4.45, 7.94, 31.89], [-4.47, 5.01, 31.66], [-1.72, 8.96, 31.59], [-7.08, 6.65, 30.81], [-4.06, 10.83, 30.75], [-6.7, 9.56, 30.28], [-6.9, 4.8, 29.39], [-5.9, 11.51, 29.92], [-8.29, 8.16, 29.88], [-4.85, 8.18, 29.52], [-0.21, 9.94, 29.27], [-4.86, 5.98, 29.02], [-2.76, 8.71, 28.82]], "largest_force_eV_per_A": 0.067}, "notes_on_the_results": {"warnings": ["r²SCAN all but closes CuInSe₂'s gap, so its edges are less sure."]}, "run_times": ["structure search with the learned potential PET-MAD and D3 (228 atoms): 531 s on 16 vCPUs (AMD EPYC).", "r²SCAN+rVV10 potentials and edges of a bulk crystal in our DFT code, 2 runs (8 to 20 atoms): 6 to 10 s each on 16 vCPUs (AMD EPYC).", "HSE06 band edges of a bulk crystal in our DFT code (8 atoms): 13 s on 16 vCPUs (AMD EPYC).", "HSE06 band edges of a bulk crystal in our DFT code (20 atoms): 22 s on 60 vCPUs (AMD EPYC).", "r²SCAN+rVV10 relaxation of a slab in our DFT code, 3 runs (88 to 228 atoms): 84 to 945 s each on 16 vCPUs (AMD EPYC).", "r²SCAN+rVV10 single point of a slab in our DFT code, 3 runs (88 to 228 atoms): 90 to 886 s each on 16 vCPUs (AMD EPYC)."]}